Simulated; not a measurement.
{"material": "Fddd TiSi₂(001) on P-3m1 AgBiS₂(0001)", "family": "metals on semiconductors and insulators", "design": {"substrate": "AgBiS2", "film": "TiSi2", "fit": 1}, "method": "Our DFT code. r²SCAN+rVV10 with PAW at 480 eV and a dipole correction, on two stoichiometric slabs that meet at one interface, in vacuum. A metal's slab is about 12 Å thick, and another's about 18 to 22 Å, or less in the densest crystals. The learned potential PET-MAD, with D3, thins the strained film, relaxes each slab's far face, and searches the placings of a few stored endings. It moves a magnetic metal, and some other magnets, only as a whole, and those thin as a usual metal does. For up to three pairs of endings, DFT then relaxes up to 6 Å on each side of the interface, with the rest of the film rigid, and the same atoms of each slab alone. The values are those of the pair with the highest work of separation less the cost of its two cuts, which is the potential's less what the bare slabs gain in DFT. Band edges are the unstrained bulk crystals' in HSE06, plus spin–orbit shifts from r²SCAN in VASP where an element is as heavy as Cu (in a magnet, only with Se, Br, Te or I). They are lined up by the atoms' potentials in each slab's middle, and followed to the interface along any field there. Where a metal's carriers enter r²SCAN's own bands, they are read just behind the relaxed atoms. The crystals were relaxed once beforehand in VASP's r²SCAN+rVV10, and PET-MAD ranked their faces.", "check_against_measurements": {"summary": "The barriers were compared with published measurements on 249 pairs, whatever face was measured and with a pair's two barriers related by its measured gap, and were 0.45 eV off for electrons and 0.53 for holes (root mean square), with the largest misses on wide gaps. Their differences between two substrates under one metal beat predicting none, though for electrons only narrowly without the gaps of over 5 eV, but those between two metals on one substrate didn't: they were 0.44 eV off against 0.38, though 70% of those measured at 0.2 eV or more had the right sign. The works were compared with those of 62 pairs, mostly from liquid drops on ceramics or glass and then raised by 28% (the median by which the solid metals' calculated surface energies exceed their liquids' measured surface tensions), and were 0.76 J/m² too high on average, most of all on nitrides, SiC and diamond, and their differences were worse than predicting none (1.04 against 0.54 J/m²). The dipole is unchecked. Where two metals' barriers were calculated to differ by 0.65 eV or more, the measured difference was typically a third of that, so a ranking of metals is the calculation's, and may not hold in real contacts. The 25 electron barriers that were calculated at 0.6 eV or less, with 1.5 eV or more for holes, were 0.5 eV too low on average. About a fifth of the library was added after this comparison: most of its magnets, ordered alloys and semimetals, every crystal of over 24 atoms, and those with Pr, Nd or a noble gas. Eleven electron barriers with those metals, seven of them Cr's, were then 0.77 eV off, or 0.43 without Cr on BN, which was 2.2 eV too low. Three more were stopped unfinished.", "properties": {"electron barrier": {"bar": "missed, with an error in a change of substrate of 0.63 eV, against a bar of 0.40 and 1.31 for predicting no change", "least_change_taken_as_resolved": "0.65 eV"}, "hole barrier": {"bar": "missed, with an error in a change of substrate of 0.80 eV, against a bar of 0.40 and 1.71 for predicting no change", "least_change_taken_as_resolved": "0.8 eV"}}, "failed": {"a barrier's change between two metals on one substrate": "an error of 0.44 eV, against a bar of 0.40 and 0.38 for predicting no change", "work of separation": "an error in a change of 1.04 J/m², against a bar of 0.45 and 0.54 for predicting no change"}}, "known_limit": "Against measurements of liquid metals on crystals with a gap, this method's works of separation did worse than predicting no change. They are those of ideal, clean faces, and can be many times the measured ones, above all on diamond, SiC and nitrides.", "no_result": "The band edges of bulk AgBiS₂ couldn't be calculated, so no DFT was run on the interface. The electrons did not reach self-consistency.", "run_times": ["structure search with the learned potential PET-MAD and D3 (150 atoms): 227 s on 16 vCPUs (Intel Xeon).", "r²SCAN+rVV10 potentials and edges of a bulk crystal in our DFT code (12 atoms): 5 s on 16 vCPUs (AMD EPYC).", "HSE06 band edges of a bulk crystal in our DFT code (12 atoms): 21 s on 16 vCPUs (Intel Xeon).", "a step, with no result: 388 s on 16 vCPUs (AMD EPYC)."]}